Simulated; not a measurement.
{"formula": "Ru2PtGa3", "space_group": "Cmmm", "property": "Bader charges", "method": {"name": "r²SCAN, with Bader's analysis of the density", "program": "our DFT code", "known_error": "In our tests on over 100 crystals, our DFT code's and VASP's mean charges of an element differed by 0.01 e in the median, and by about 0.3 e at most, in perchlorates, where our DFT code's match a calculation with all the electrons."}, "notes": ["Sites are numbered by element in the order of the structure's list, and are given only where an element's atoms differ by 0.05 e or more.", "A Bader charge is not an oxidation state: in a salt it's usually smaller, and in an alloy it also counts how the atoms share the space.", "Our own script averages the atoms' charges, and gives any maximum of the density on a bond between two like atoms of a non-metal or metalloid to those atoms.", "Electrons between the atoms, as in an electride, count as an atom's unless the density has a maximum there.", "The values leave out spin–orbit coupling."], "structure": {"cell": {"a": 4.196, "b": 12.725, "c": 3.1}, "sites": [["Ru", "4i", 0, 0.3389, 0], ["Pt", "2a", 0, 0, 0], ["Ga", "2c", 0.5, 0, 0.5], ["Ga", "4j", 0, 0.1739, 0.5]], "relaxed_in": "r²SCAN", "starting_structure": "a guess, made by putting other elements into another crystal's structure, and relaxing or resizing it with learned potentials"}, "values": {"mean_charges_e": {"Ru": -0.56, "Pt": -0.92, "Ga": 0.68}, "charges_of_unlike_sites_e": {"Ga1": 0.74, "Ga2": 0.65}, "mean_basin_volumes_Å3": {"Ru": 16.3, "Pt": 18.3, "Ga": 10.6}}, "ground_state": {"method": "r²SCAN", "program": "our DFT code", "energy_above_hull_meV_per_atom": 0, "magnetic_order": "none"}, "run_times": {"this_property": ["Our DFT code, r²SCAN single point with Bader charges (6 atoms, 1,080 k-points): 23 s on 4 vCPUs (AMD EPYC)."]}}